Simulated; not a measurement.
{"series": "Ordered monolayers: R–PO(OH)₂ → RPO₃H* + H*; bare rutile GeO₂(110); 3.74 molecules per nm²", "what_changes": "the tail", "about": "These values are gathered from the members' own records, and the series may have further members that aren't given here. A pair of members is compared in the methods that have both. The methods disagree on it if two put it in opposite orders, each by more than any stated margin, and it's otherwise too close to tell if one is within that margin. Signs are counted likewise. A percentage is null where the mean size is within the margin. Agreement between methods doesn't show that they're right.", "quantities": [{"quantity": "the energy of the equation, per molecule, in eV", "methods_and_checks": ["Plane-wave PAW DFT in VASP 6.6.1, at 0 K with no vibrations. rev-vdW-DF2 relaxed the structures, and r²SCAN+rVV10, optB88-vdW and BEEF-vdW are single points on those. These calculations missed our marks against measured monolayers, as their changes of work function are off by 69 to 87%, mostly too negative, and their energies are unchecked. A second, harder search of 55 random layers found a packing over 0.1 eV lower for 3 of them, by up to 0.3 eV (16%). It moved their changes of work function, which depend strongly on the packing, by about 0.14 eV (12%) on average, and by up to 1.6 eV."], "members": [{"member": "R = butyl", "note": "A proton has passed between the cell's heads, which hold 0 and 2 acidic H, so the equation gives only their average form.", "rev-vdW-DF2": -2.78, "r²SCAN+rVV10": -3.2, "optB88-vdW": -3.03, "BEEF-vdW": -2.06}, {"member": "R = phenyl", "note": "A proton has passed between the cell's heads, which hold 0 and 2 acidic H, so the equation gives only their average form.", "rev-vdW-DF2": -2.82, "r²SCAN+rVV10": -3.27, "optB88-vdW": -3.09, "BEEF-vdW": -2.05}, {"member": "R = octyl", "rev-vdW-DF2": -3.12, "r²SCAN+rVV10": -3.52, "optB88-vdW": -3.52, "BEEF-vdW": -2.26}, {"member": "R = 1H,1H,2H,2H-perfluorodecyl", "note": "A proton has passed between the cell's heads, which hold 0 and 2 acidic H, so the equation gives only their average form.", "rev-vdW-DF2": -3.15, "r²SCAN+rVV10": -3.73, "optB88-vdW": -3.77, "BEEF-vdW": -2.68}, {"member": "R = dodecyl", "rev-vdW-DF2": -3.48, "r²SCAN+rVV10": -3.88, "optB88-vdW": -4.02, "BEEF-vdW": -2.53}, {"member": "R = octadecyl", "note": "Protons moved as it relaxed. In each cell the molecules have given 1 to the face, where by the equation they give 2. The values are of the relaxed structure.", "rev-vdW-DF2": -4.02, "r²SCAN+rVV10": -4.43, "optB88-vdW": -4.77, "BEEF-vdW": -2.99}], "agreement": {"margin": 0.1, "all methods": {"on_each_member's_sign": {"agree": 6, "disagree": 0}, "on_each_pair's_order": {"agree": 12, "disagree": 1, "too_close_to_tell": 2}}, "r²SCAN+rVV10 against rev-vdW-DF2": {"on_each_member's_sign": {"agree": 6, "disagree": 0}, "on_each_pair's_order": {"agree": 13, "disagree": 0, "too_close_to_tell": 2}, "mean_difference": -0.443, "mean_absolute_difference_as_percent_of_the_mean_size": 13.7, "mean_absolute_difference_in_changes_between_members_as_percent_of_their_mean_size": 12.9}, "optB88-vdW against rev-vdW-DF2": {"on_each_member's_sign": {"agree": 6, "disagree": 0}, "on_each_pair's_order": {"agree": 13, "disagree": 0, "too_close_to_tell": 2}, "mean_difference": -0.472, "mean_absolute_difference_as_percent_of_the_mean_size": 14.6, "mean_absolute_difference_in_changes_between_members_as_percent_of_their_mean_size": 44.9}, "BEEF-vdW against rev-vdW-DF2": {"on_each_member's_sign": {"agree": 6, "disagree": 0}, "on_each_pair's_order": {"agree": 12, "disagree": 1, "too_close_to_tell": 2}, "mean_difference": 0.8, "mean_absolute_difference_as_percent_of_the_mean_size": 24.8, "mean_absolute_difference_in_changes_between_members_as_percent_of_their_mean_size": 43.6}}}, {"quantity": "the change of work function, in eV", "methods_and_checks": ["Plane-wave PAW DFT in VASP 6.6.1, at 0 K with no vibrations. rev-vdW-DF2 relaxed the structures, and r²SCAN+rVV10, optB88-vdW and BEEF-vdW are single points on those. These calculations missed our marks against measured monolayers, as their changes of work function are off by 69 to 87%, mostly too negative, and their energies are unchecked. A second, harder search of 55 random layers found a packing over 0.1 eV lower for 3 of them, by up to 0.3 eV (16%). It moved their changes of work function, which depend strongly on the packing, by about 0.14 eV (12%) on average, and by up to 1.6 eV."], "members": [{"member": "R = butyl", "note": "A proton has passed between the cell's heads, which hold 0 and 2 acidic H, so the equation gives only their average form.", "rev-vdW-DF2": -2.22, "r²SCAN+rVV10": -2.27, "optB88-vdW": -2.21, "BEEF-vdW": -2.16}, {"member": "R = phenyl", "note": "A proton has passed between the cell's heads, which hold 0 and 2 acidic H, so the equation gives only their average form.", "rev-vdW-DF2": -2.68, "r²SCAN+rVV10": -2.74, "optB88-vdW": -2.68, "BEEF-vdW": -2.62}, {"member": "R = octyl", "rev-vdW-DF2": -2.1, "r²SCAN+rVV10": -2.15, "optB88-vdW": -2.1, "BEEF-vdW": -2.06}, {"member": "R = 1H,1H,2H,2H-perfluorodecyl", "note": "A proton has passed between the cell's heads, which hold 0 and 2 acidic H, so the equation gives only their average form.", "rev-vdW-DF2": -0.69, "r²SCAN+rVV10": -0.73, "optB88-vdW": -0.68, "BEEF-vdW": -0.62}, {"member": "R = dodecyl", "rev-vdW-DF2": -2.05, "r²SCAN+rVV10": -2.1, "optB88-vdW": -2.05, "BEEF-vdW": -2.01}, {"member": "R = octadecyl", "note": "Protons moved as it relaxed. In each cell the molecules have given 1 to the face, where by the equation they give 2. The values are of the relaxed structure.", "rev-vdW-DF2": -2.44, "r²SCAN+rVV10": -2.5, "optB88-vdW": -2.44, "BEEF-vdW": -2.41}], "agreement": {"margin": 0.3, "all methods": {"on_each_member's_sign": {"agree": 6, "disagree": 0}, "on_each_pair's_order": {"agree": 10, "disagree": 0, "too_close_to_tell": 5}}, "r²SCAN+rVV10 against rev-vdW-DF2": {"on_each_member's_sign": {"agree": 6, "disagree": 0}, "on_each_pair's_order": {"agree": 10, "disagree": 0, "too_close_to_tell": 5}, "mean_difference": -0.0517, "mean_absolute_difference_as_percent_of_the_mean_size": 2.5, "mean_absolute_difference_in_changes_between_members_as_percent_of_their_mean_size": 1.2}, "optB88-vdW against rev-vdW-DF2": {"on_each_member's_sign": {"agree": 6, "disagree": 0}, "on_each_pair's_order": {"agree": 10, "disagree": 0, "too_close_to_tell": 5}, "mean_difference": 0.00333, "mean_absolute_difference_as_percent_of_the_mean_size": 0.2, "mean_absolute_difference_in_changes_between_members_as_percent_of_their_mean_size": 0.7}, "BEEF-vdW against rev-vdW-DF2": {"on_each_member's_sign": {"agree": 6, "disagree": 0}, "on_each_pair's_order": {"agree": 10, "disagree": 0, "too_close_to_tell": 5}, "mean_difference": 0.05, "mean_absolute_difference_as_percent_of_the_mean_size": 2.5, "mean_absolute_difference_in_changes_between_members_as_percent_of_their_mean_size": 2.5}}}]}